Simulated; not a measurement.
{"property": "segregation of a dopant, solute or vacancy to a planar fault", "host": "AlP", "host_structure": "zinc-blende", "fault": "intrinsic stacking fault on (1 1 1)", "guest": "As on a site of Al, neutral", "series": ["Guests on sites of Al at the intrinsic stacking fault on (1 1 1) in zinc-blende AlP"], "definition": "A segregation energy is that of the cell with the guest at a site, less that with it at the reference, 12.3 Å from the fault's middle. A negative one means that the fault binds the guest. The record is for this charge alone, which needn't be the stable one.", "method": "r²SCAN in VASP 6.6.1, with plane waves and PAW, in a fixed periodic cell of 192 sites, in which the faults lie 25 Å apart and the guest 13.4 Å from its images. The learned potential PET-MAD, which knows no charge, relaxed 24 starts, with the guest or its neighbours pushed off each site. r²SCAN relaxed every atom, from each ideal site, and from six pushes of the guest or a neighbour, shaken and without symmetry. It took the PAW files P, Al and As, and our own optimiser moved the atoms. Any Bader charges are critic2's, on VASP's grid, and any moments are within the PAW spheres. The plane waves had a cutoff of 350 eV, with Gaussian smearing of 0.01 eV, and energies are taken to zero width. The k-mesh was 2×2×1, shifted off Γ. Each final structure was run with and without spin, unless it had closed shells and a gap of over 0.4 eV, and the lower state kept. HSE06 and PBEsol repeated the main sites as single points on r²SCAN's structures, at 350 and 350 eV. The structures were scaled by 1.000 for PBEsol, which brings the pure host to that functional's own volume. HSE06 began from r²SCAN's spin, at the one k-point (¼, ¼, ¼) and with a coarser grid for the orbitals, and its energies add r²SCAN's change from those to its own mesh and grid. There is no spin–orbit coupling, and no vibration or temperature. Neighbours are listed out to 2.89 Å, or to 1.22 times the nearest one's distance if that is more. The clean fault's and the perfect crystal's values are from smaller cells, with their own meshes and cutoffs.", "known_errors": "No segregation energy has been checked against a measurement. Wider or longer cells moved ten guests' energies by 0.003 eV (3%) on average, and at most by 0.019. A search with about three times the starts, and harder shakes, changed one of 32 cases drawn at random by over 0.01 eV: an interstitial H, by 0.08. None of those guests had a lone pair. Any checks and tests that are quoted were made in another program, our DFT code, on like cells. On 33 cases in semiconductors, the two programs' segregation energies differed on average by 0.005 eV (2%) in r²SCAN and 0.004 (2%) in HSE06, and at most by 0.04 of 1.5 eV.", "segregation_energy_on_the_site_nearest_the_fault's_middle_eV": {"r2SCAN": -0.14, "HSE06": -0.139, "PBEsol": -0.147}, "agreement": "The methods agree on the sign. They span 0.008, or 6% of their mean size.", "sites": [{"height_ang": 0.4, "segregation_energy_eV": {"r2SCAN": -0.14, "HSE06": -0.139, "PBEsol": -0.147}, "r2SCAN": {"without_the_guest": {"stacking": "hexagonal", "neighbours_ang": "3 P at 2.371, 1 P at 2.377"}, "neighbours_ang": "1 P at 2.498, 2 P at 2.506, 1 P at 2.510", "move_off_the_site_ang": 0.02, "bader_charge_e": 0.4, "gap_on_a_mesh_that_misses_the_band_edges_eV": 1.07}}, {"height_ang": -2.77, "segregation_energy_eV": {"r2SCAN": -0.034, "HSE06": -0.036, "PBEsol": -0.032}, "r2SCAN": {"without_the_guest": {"stacking": "hexagonal", "neighbours_ang": "3 P at 2.371, 1 P at 2.377"}, "neighbours_ang": "3 P at 2.505, 1 P at 2.524", "move_off_the_site_ang": 0.0, "bader_charge_e": 0.4, "gap_on_a_mesh_that_misses_the_band_edges_eV": 0.98}}, {"height_ang": 3.56, "segregation_energy_eV": {"r2SCAN": -0.077}, "r2SCAN": {"without_the_guest": {"stacking": "cubic", "neighbours_ang": "4 P at 2.369"}, "neighbours_ang": "1 P at 2.486, 3 P at 2.510", "move_off_the_site_ang": 0.02, "bader_charge_e": 0.4, "gap_on_a_mesh_that_misses_the_band_edges_eV": 0.99}}, {"height_ang": -5.94, "segregation_energy_eV": {"r2SCAN": -0.002}, "r2SCAN": {"without_the_guest": {"stacking": "cubic", "neighbours_ang": "4 P at 2.369"}, "neighbours_ang": "3 P at 2.504, 1 P at 2.517", "move_off_the_site_ang": 0.01, "bader_charge_e": 0.4, "gap_on_a_mesh_that_misses_the_band_edges_eV": 0.95}}, {"height_ang": 9.88, "segregation_energy_eV": {"r2SCAN": 0.0}, "r2SCAN": {"without_the_guest": {"stacking": "cubic", "neighbours_ang": "4 P at 2.369"}, "neighbours_ang": "3 P at 2.505, 1 P at 2.518", "move_off_the_site_ang": 0.01, "bader_charge_e": 0.4, "gap_on_a_mesh_that_misses_the_band_edges_eV": 0.92}}, {"height_ang": -12.26, "role": "the reference", "stands_at_eV": 0.0, "r2SCAN": {"without_the_guest": {"stacking": "cubic", "neighbours_ang": "4 P at 2.369"}, "neighbours_ang": "2 P at 2.503, 1 P at 2.508, 1 P at 2.519", "move_off_the_site_ang": 0.01, "bader_charge_e": 0.4, "gap_on_a_mesh_that_misses_the_band_edges_eV": 0.92}}], "change_in_the_fault's_energy_for_each_percent_of_those_sites_mJ_per_m2": {"about": "It's an estimate for dilute guests spread at random, with no segregation. One part sums the energies on the 4 atomic planes of Al nearest the fault, and is uncertain by about 0.2, from the reference alone. The other is from the fault's own stress, as each per cent changes the lattice by +0.06%, taken as alike along all axes.", "r2SCAN": -2.8, "its_parts": {"from_the_sites": -3.1, "from_the_lattice": 0.3}}, "relaxation_volume_at_the_reference_from_the_cell's_pressure_r2SCAN_ang3": 7.4, "clean_fault_r2SCAN": {"energy_mJ_per_m2": 22.9, "expansion_along_the_normal_ang": 0.022, "volume_for_each_site_ang3": 20.5}, "perfect_crystal_r2SCAN": {"space_group": "F-43m (216)", "unstrained_cell_to_which_the_indices_refer": {"a_ang": 5.472, "b_ang": 5.472, "c_ang": 5.472, "alpha": 90.0, "beta": 90.0, "gamma": 90.0}, "bulk_modulus_at_fixed_shape_and_sites_GPa": 91, "unstrained_gap_on_its_own_denser_mesh_eV": 1.92}, "structures_r2SCAN": {"about": "The atoms are those nearest the guest, in Å from it, with z along the fault's normal.", "cell_ang": [[11.608, -6.702, 0.0], [0.0, 13.404, 0.0], [0.0, 0.0, 25.297]], "at_a_height_of_0.4_ang": ["As 0.000 0.000 0.000", "P -0.001 0.001 2.498", "P -2.054 -1.185 -0.808", "P -0.001 2.374 -0.809", "P 2.057 -1.187 -0.810", "Al -1.951 -1.126 -3.168", "Al -0.001 2.254 -3.168", "Al 1.952 -1.128 -3.169", "Al -1.947 -3.383 0.026", "Al -3.904 0.006 0.027", "Al 1.956 3.380 0.025", "Al 3.906 0.005 0.025", "Al 1.950 -3.384 0.025", "Al -1.956 3.381 0.025", "Al 1.954 -1.128 3.194", "Al -1.955 -1.127 3.195", "Al -0.001 2.258 3.194", "P 0.000 0.000 -3.922"], "at_the_reference": ["As 0.000 0.000 0.000", "P 2.040 1.179 -0.845", "P -2.041 1.180 -0.844", "P 0.000 -2.361 -0.847", "P -0.001 0.003 2.519", "Al 3.895 -0.005 -0.004", "Al 1.943 3.377 -0.003", "Al -1.952 -3.372 -0.004", "Al 1.952 -3.372 -0.004", "Al -3.896 -0.005 -0.003", "Al -1.944 3.377 -0.003", "Al 1.953 -1.126 3.182", "Al -1.955 -1.126 3.182", "Al -0.001 2.259 3.183", "Al 1.944 1.123 -3.197", "Al -1.945 1.123 -3.196", "Al 0.000 -2.247 -3.198"]}, "run_times": ["r²SCAN relaxation of the perfect crystal, in VASP (2 atoms): 87 s on 16 vCPUs (Intel Xeon).", "r²SCAN relaxation of a fault, with single points of it and of the perfect crystal, in VASP (16 atoms): 332 s on 32 vCPUs (AMD EPYC).", "a search of a guest's sites and forms on the learned potential PET-MAD (192 atoms): 85 s on 16 vCPUs (AMD EPYC).", "r²SCAN runs of the wide cell without a guest, in VASP, 2 runs (192 atoms): 601 to 2,170 s each on 32 vCPUs (AMD EPYC).", "r²SCAN relaxation and single point of a guest at one site, in VASP, 42 runs (192 atoms): 1,112 to 3,977 s each on 32 vCPUs (AMD EPYC, Intel Xeon).", "HSE06 single points on r²SCAN's structures, in VASP, 3 runs (192 atoms): 1,061 to 1,458 s each on 32 vCPUs (AMD EPYC).", "PBEsol search for the perfect crystal's volume, in VASP (2 atoms): 7 s on 16 vCPUs (Intel Xeon).", "PBEsol single points on r²SCAN's structures, in VASP, 3 runs (192 atoms): 177 to 357 s each on 32 vCPUs (AMD EPYC, Intel Xeon)."]}